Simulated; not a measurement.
{"formula": "La6Rh3P", "space_group": "P2_1/m", "property": "orbital make-up of the electronic states", "method": {"name": "r²SCAN, with Löwdin's projections of the states", "program": "our DFT code", "known_error": "In our tests on 61 crystals, our DFT code and VASP agreed within 0.05 eV on a centre and 1 point on a share nine times in ten, but another choice of orbitals often changes a share by 10 to 60% of itself, and typically moves a centre by 0.1 eV, or by 0.3 for an early metal's d and 0.7 for a metal's p."}, "notes": ["Our DFT code projects the states on free atoms' orbitals, made orthogonal by Löwdin's method, and our own script averages over energy, so counts and shares are approximate.", "A shell's centre is the mean energy of the middle 80% of its filled states, over all its element's atoms, and its marks are the means around their 10% and 90% points. Its count includes its share of the bonds, so a formally empty shell has one too.", "Energies are from the Fermi level, and states are counted down to −12 eV, or −17 for La 5d and P 3p. A shell may have gaps between its marks, so its centre is a mean and needn't be a level. Weight in a distant band can pull a mark far out, and the centre too.", "Densities of states are of both spins, and are converged to about 5%, except beside narrow peaks and in dips. Those at the Fermi level are averaged over about 0.1 eV, so beside a steep edge they take in its tail.", "The rest of the states lies in shells that aren't named, such as most elements' outer s, or in no orbital, as between the atoms. Most metals' empty p shells aren't projected on, so their neighbours' counts and shares take in part of that weight.", "The d shell of La is wide enough to take in part of the neighbours' states, so its weight in the filled states and at the Fermi level can be too high.", "The f shell of La is empty in the free atom, so its count is mixed in from other states, and its weight in the filled states and at the Fermi level depends much on the projection."], "values": {"filled_shells": {"La 5d": {"electrons_per_atom": 2.0, "centre_eV": -2.08, "lower_mark_eV": -3.4, "upper_mark_eV": -0.3}, "La 4f": {"electrons_per_atom": 0.2, "centre_eV": -2.14, "lower_mark_eV": -3.1, "upper_mark_eV": -0.3}, "Rh 4d": {"electrons_per_atom": 8.3, "centre_eV": -2.7, "lower_mark_eV": -3.3, "upper_mark_eV": -2.2}, "P 3p": {"electrons_per_atom": 3.8, "centre_eV": -2.67, "lower_mark_eV": -3.5, "upper_mark_eV": -1.6}}, "states_at_the_fermi_level_per_eV_per_atom": 0.57, "mean_states_per_eV_per_atom_in_ranges_from_the_fermi_level": {"−1.5 to 0 eV": 0.44, "−0.3 to 0 eV": 0.61, "0 to 0.3 eV": 0.7, "0 to 1.5 eV": 1.23}, "shares_at_the_fermi_level_percent": {"La 5d": 68, "La 4f": 6, "Rh 4d": 5, "P 3p": 3, "the rest": 18}, "states_at_the_fermi_level_per_eV_per_atom_of_its_element": {"La 5d": 0.65, "La 4f": 0.062, "Rh 4d": 0.1, "P 3p": 0.16}}, "structure": {"cell": {"a": 12.047, "b": 4.195, "c": 12.087, "beta": 109.03}, "sites": [["La", "2e", 0.042, 0.25, 0.3959], ["La", "2e", 0.1033, 0.25, 0.9375], ["La", "2e", 0.3817, 0.25, 0.5422], ["La", "2e", 0.579, 0.25, 0.9031], ["La", "2e", 0.709, 0.25, 0.2411], ["La", "2e", 0.7673, 0.25, 0.7373], ["Rh", "2e", 0.0576, 0.25, 0.1655], ["Rh", "2e", 0.346, 0.25, 0.915], ["Rh", "2e", 0.8067, 0.25, 0.5067], ["P", "2e", 0.4493, 0.25, 0.3113]], "relaxed_in": "r²SCAN", "starting_structure": "a guess, made by putting other elements into a known structure and scaling its cell"}, "ground_state": {"method": "r²SCAN", "program": "our DFT code", "energy_above_hull_meV_per_atom": 62, "magnetic_order": "none"}, "notes_on_the_results": {"notes": ["Within 1.5 eV of the Fermi level the density of states, per eV and atom and averaged over about 0.1 eV, is highest (1.67) at +1.15 eV. Within 1.5 eV of the Fermi level it is lowest (0.093) at −1.25 eV."]}, "run_times": {"this_property": ["Our DFT code, r²SCAN single point with density of states (20 atoms, 81 k-points, 576-point k-mesh for the density of states): 2.1 min on 16 vCPUs (AMD EPYC)."]}}